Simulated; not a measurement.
{"material": "amorphous Sb₂₂Se₇₈", "family": "chalcogenide glasses", "design": {"Ge": 0, "As": 0, "Sb": 22, "Si": 0, "Ga": 0, "chalcogens": {"Se": 100}}, "nominal_atomic_percent": {"Sb": 22, "Se": 78.0}, "method": "One small cell of this glass. Two learned potentials were used, both NEPs fitted to r²SCAN-D3. The second is the first, fitted further with 1,739 structures of Sb with S, Se or Te. The second quenched this cell from the melt, at the density of its own larger glasses. The first's quench, which is also among the runs, only gave the glass's own record its density. r²SCAN-D3 in the DFT code relaxed the atoms without spin, with the volume held, and HSE06 was run on the result. A gap lies between a cell's highest filled and lowest empty levels at Γ. The gap without tail states leaves about four orbitals per hundred atoms out of each band. The formation energy is from the elements' crystals, with no correction. The quench is many orders of magnitude faster than any real melt's, and the glass has no hydrogen or pores, so a deposited film may be denser or lighter. This composition may crystallise or unmix when it is really melted. The potentials' structures are approximate, which can leave the gaps a little too narrow, and the second's haven't been compared with measurements. No glass with Sb and without Ge was compared with measurements.", "check_against_measurements": "None of these values has been checked against measurements.", "atoms_in_the_cell": {"Sb": 18, "Se": 63}, "shows_crystalline_order": false, "formation_energy_ev_per_atom": -0.06, "r2scan_gap_ev": null, "r2scan_gap_without_tail_states_ev": 1.602, "hse06_gap_ev": null, "hse06_gap_without_tail_states_ev": 2.093, "relaxation": {"converged": true, "largest_force_left_ev_per_angstrom": 0.019}, "structure_from_the_learned_potential": {"cubic_cell_side_angstrom": 13.643, "positions_angstrom": {"Sb": [[3.036, 2.678, 12.207], [7.598, 9.548, 2.379], [0.844, 12.801, 5.279], [4.176, 6.663, 1.423], [10.878, 1.056, 7.738], [4.122, 3.809, 5.266], [9.497, 7.526, 9.771], [12.134, 3.381, 10.357], [9.709, 11.241, 10.87], [9.298, 12.678, 3.251], [11.148, 8.875, 0.002], [5.266, 3.684, 9.168], [7.7, 4.675, 5.852], [1.054, 6.163, 11.544], [12.091, 5.361, 0.712], [0.245, 2.501, 4.054], [5.058, 7.834, 4.891], [7.769, 5.18, 0.48]], "Se": [[12.491, 3.988, 5.689], [4.88, 12.681, 13.249], [5.27, 10.368, 12.982], [4.25, 5.328, 7.403], [8.546, 5.005, 11.593], [7.718, 0.264, 12.215], [11.023, 4.968, 4.116], [3.939, 1.792, 2.327], [7.176, 6.353, 10.182], [10.98, 12.18, 6.951], [10.123, 10.274, 2.72], [0.528, 7.118, 1.275], [7.48, 8.691, 4.846], [6.645, 10.026, 9.342], [8.86, 9.272, 12.421], [12.549, 12.161, 0.768], [6.223, 2.033, 1.828], [1.767, 1.501, 5.941], [6.103, 3.202, 13.47], [13.249, 9.75, 7.575], [4.24, 8.954, 2.695], [0.625, 11.077, 2.001], [10.185, 6.974, 1.555], [0.453, 3.735, 8.602], [11.318, 1.82, 1.397], [8.525, 0.363, 8.658], [4.005, 11.196, 6.13], [9.176, 3.502, 4.015], [8.895, 12.248, 5.843], [10.421, 5.973, 7.816], [2.039, 12.191, 10.923], [4.928, 13.467, 9.067], [11.999, 6.714, 12.074], [8.518, 9.344, 8.11], [6.259, 7.222, 13.611], [1.004, 7.463, 4.986], [5.429, 12.961, 6.831], [9.159, 3.985, 7.983], [1.3, 5.967, 3.198], [13.178, 0.767, 0.33], [3.886, 4.892, 11.13], [12.387, 0.398, 4.343], [2.285, 9.848, 11.106], [2.547, 13.019, 13.074], [10.371, 3.224, 13.376], [6.257, 2.516, 5.914], [3.1, 9.452, 13.266], [12.671, 8.561, 4.294], [5.543, 5.53, 3.53], [4.989, 8.515, 8.585], [0.519, 6.041, 8.984], [2.691, 3.397, 1.097], [8.256, 1.805, 10.502], [11.515, 8.788, 6.312], [12.182, 0.818, 9.975], [6.85, 12.013, 2.679], [3.246, 10.024, 8.031], [2.032, 12.69, 2.931], [3.503, 1.69, 8.891], [9.763, 12.93, 12.872], [12.587, 8.86, 9.672], [12.281, 10.742, 11.109], [0.403, 3.673, 12.242]]}}, "structure_relaxed_by_dft": {"cubic_cell_side_angstrom": 13.643, "positions_angstrom": {"Sb": [[3.611, 2.726, 12.457], [7.337, 9.378, 2.33], [0.796, 12.702, 5.38], [3.759, 7.341, 1.365], [10.781, 0.914, 7.257], [4.032, 4.131, 5.556], [9.431, 7.495, 9.696], [12.621, 3.315, 9.575], [10.007, 11.032, 11.093], [9.65, 12.267, 3.029], [11.059, 8.774, 0.474], [5.441, 3.638, 9.089], [7.777, 4.684, 5.846], [0.952, 5.923, 11.54], [11.92, 4.999, 0.453], [0.093, 2.489, 4.09], [5.145, 8.008, 5.116], [7.418, 5.073, 0.54]], "Se": [[12.577, 4.141, 5.764], [4.698, 12.481, 0.477], [5.059, 10.461, 12.938], [4.616, 5.634, 7.588], [8.34, 4.791, 11.741], [7.778, 13.451, 11.911], [11.063, 4.893, 4.095], [3.364, 2.173, 2.324], [7.218, 6.297, 10.302], [10.916, 11.986, 6.875], [10.13, 9.666, 2.869], [0.578, 7.174, 1.18], [7.655, 8.481, 4.749], [6.913, 10.229, 9.67], [8.939, 9.269, 12.695], [12.918, 12.516, 0.101], [5.719, 2.315, 2.328], [1.841, 1.423, 5.681], [6.139, 2.601, 13.635], [13.412, 9.917, 7.978], [4.533, 9.346, 2.959], [13.253, 11.189, 2.041], [10.02, 6.569, 1.399], [1.095, 3.934, 8.165], [11.067, 1.819, 1.559], [8.286, 0.587, 8.252], [3.341, 11.566, 5.639], [9.205, 3.431, 4.071], [8.963, 12.088, 5.533], [10.37, 5.941, 7.772], [2.465, 13.11, 11.08], [4.808, 13.508, 8.536], [11.97, 6.314, 11.85], [8.193, 9.121, 8.052], [5.946, 7.05, 13.54], [1.509, 7.363, 4.774], [5.01, 13.076, 6.25], [9.113, 3.946, 7.997], [0.716, 5.889, 3.126], [13.135, 1.1, 0.715], [4.204, 4.823, 11.123], [12.183, 0.49, 4.32], [1.916, 10.922, 10.283], [2.467, 12.84, 13.4], [10.282, 3.069, 13.308], [6.141, 2.633, 5.799], [3.109, 9.197, 13.283], [13.537, 9.066, 4.714], [5.247, 5.721, 3.843], [5.067, 8.759, 9.888], [0.882, 6.157, 8.898], [2.746, 3.973, 0.952], [8.125, 1.552, 10.377], [12.006, 8.754, 6.424], [12.447, 0.766, 9.3], [7.086, 11.949, 2.738], [3.446, 10.005, 8.756], [1.636, 11.852, 3.036], [3.535, 1.866, 8.753], [9.942, 12.991, 12.768], [12.843, 8.685, 9.904], [12.533, 10.423, 11.493], [0.503, 3.377, 11.774]]}}, "notes_on_the_results": {"why_null": "Values of r2scan_gap_ev and hse06_gap_ev that aren't known to be sound are left out."}, "run_times": ["the first learned potential's quench at 0.5 K/ps in LAMMPS, 4 melts to a run, 4 runs (400 atoms): 4,242 to 4,495 s each on 4 vCPUs (Intel Xeon).", "the second learned potential's quench at 0.5 K/ps in LAMMPS, 16 melts to a run: 5,862 s on 16 vCPUs (AMD EPYC).", "the second learned potential's quench of small cells in LAMMPS, 6 cells to a run: 84 s on 8 vCPUs (Intel Xeon).", "r²SCAN-D3 relaxation of the atoms in the DFT code, 6 cells to a run: 443 s on 16 vCPUs (Intel Xeon).", "HSE06 single point, 6 cells to a run: 207 s on 16 vCPUs (Intel Xeon).", "r²SCAN-D3 single point, 6 cells to a run: 95 s on 16 vCPUs (Intel Xeon)."]}